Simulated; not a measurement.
{"property": "ideal tensile strength", "host": "Al3Sc", "host_structure": "L1₂", "load": "tension along [2 1 1]", "series": ["Ideal strengths of L1₂ Al3Sc", "The ideal strength of L1₂ crystals in tension along [2 1 1]"], "definition": "The crystal is stretched along [2 1 1], which is z, with its atoms and the other five stresses relaxed. The x axis is along [0 1 -1]. The ideal strength is the first peak of the true stress against the engineering strain, along a path that keeps the cell's periodicity and the symmetry that the load leaves. It is an upper bound for a crystal with no defects, and real ones usually fail far below it.", "method": "r²SCAN, PBEsol and RPBE each relaxed the crystal and followed its own path, in VASP 6.6.1 (a patched build), in a cell of 4 atoms with 2,662 k-points and Methfessel–Paxton smearing of 0.2 eV. All values are from plane waves to 600 eV and the PAW datasets Al and Sc_sv_GW. Stresses were corrected for the basis's Pulay stress. An optimiser of ours relaxed whatever the load's symmetry leaves free, until what was left should change the stress by about 1% or 0.02 GPa, though a point, even the peak, can be some 6% high where the crystal is about to give way. The highest point was then nudged, within that symmetry, and relaxed again more tightly. A fall of under 2% or 0.12 GPa isn't counted as a peak. The peak is the highest calculated point, so its strain can be off by half a step, and its stress can be about 2% low. The runs had no spin, and at the highest stress a start from parallel moments found no lower state. r²SCAN's path was tested near its highest stress, and further back if it was unstable there. The test took the phonons by finite displacements (Phonopy), at the 8 wavevectors of a supercell of 32 atoms with 128 k-points, and long waves in every direction from the elastic constants under that stress. It misses instabilities at other wavevectors, and any that has healed by that strain. Wavevectors are in the conventional cell's reciprocal vectors. A long wave's stiffness isn't given where a phonon at Γ is imaginary. There is no spin–orbit coupling, zero-point motion or temperature.", "known_errors": "On the cases calculated so far, the main method missed its check against published measurements, most of them taken from abstracts or at second hand: the limit in tension should be at least the strength of the best whiskers, nanowires and sheets, and was 2.4 times that at the median of 31 axes. But it was over 10% below in 5, mostly fcc metals along [1 1 0], whose measurements are themselves doubtful. Over all, the order was right in 84% of the pairs whose measurements differ by over 30%. In a sample of cases, a finer k-mesh with less smearing moved most peaks by under 1%, but several metals' by up to 7%. Where a curve pauses, the mesh can also decide whether that pause counts as the first peak, and so change the value severalfold. Single points in a second code, our DFT code, on the same structures gave most peak stresses within 2%, and all over 1 GPa within 6%. A metal's first slope is less certain than its peak. ", "peak_stress_GPa": {"r2SCAN": 15.7, "PBEsol": 14.9, "RPBE": 13.0}, "agreement": "The methods span 2.7 GPa, or 19% of their mean size.", "strain_at_the_peak_percent": {"r2SCAN": 22.5, "PBEsol": 22.5, "RPBE": 22.5}, "how_the_path_ends": {"r2SCAN, PBEsol and RPBE": "The stress passes through a smooth peak."}, "earlier_instability": "In r²SCAN the path becomes unstable at about 15.3% strain and 13.9 GPa, which is 88% of its highest stress, by a soft phonon at q = (0.5, 0.5, 0.5). Beyond that the crystal would leave this path. It may fail there, or turn into a less symmetric form that carries more, which wasn't followed.", "peak_stress_over_modulus_under_this_load_r2SCAN": 0.079, "unstrained_crystal": {"space_group": "Pm-3m (221)", "conventional_cell_to_which_the_indices_refer": {"r2SCAN": {"a_ang": 4.083}, "PBEsol": {"a_ang": 4.073}, "RPBE": {"a_ang": 4.136}}, "modulus_under_this_load_from_the_elastic_constants_r2SCAN_GPa": 198, "the_same_from_a_parabola_through_the_path's_first_three_points_r2SCAN_GPa": 199, "structure_r2SCAN": {"cell_ang": [[0.0, -2.357, 3.334], [2.887, 2.357, 1.667], [-2.887, 2.357, 1.667]], "atoms_ang": ["Al 0.000 2.357 1.667", "Al -1.443 0.000 2.500", "Al 1.443 0.000 2.500", "Sc 0.000 0.000 0.000"]}}, "path_r2SCAN": {"columns": ["strain_percent", "stress_GPa", "energy_meV_per_atom", "volume_change_percent", "strain_along_x_percent", "strain_along_y_percent", "the_Al–Sc_bond_that_stretches_most_ang"], "rows": ["0.0 | 0.0 | 0.0 | 0.0 | 0.0 | 0.0 | 2.887", "1.0 | 1.91 | 1.0 | 0.7 | -0.1 | -0.2 | 2.908", "2.5 | 4.48 | 6.1 | 1.8 | -0.4 | -0.4 | 2.939", "5.0 | 7.97 | 22.7 | 3.5 | -0.6 | -0.8 | 2.991", "7.5 | 10.4 | 46.9 | 5.2 | -0.9 | -1.3 | 3.045", "10.0 | 11.6 | 75.5 | 6.7 | -1.2 | -1.9 | 3.098", "12.5 | 12.7 | 106.6 | 8.2 | -1.4 | -2.5 | 3.153", "15.0 | 13.8 | 140.2 | 9.9 | -1.6 | -3.0 | 3.207", "17.5 | 14.7 | 176.4 | 11.7 | -1.6 | -3.4 | 3.263", "20.0 | 15.4 | 214.3 | 13.3 | -1.8 | -3.8 | 3.318", "22.5 | 15.7 | 253.2 | 14.9 | -1.9 | -4.3 | 3.374", "25.0 | 15.5 | 292.0 | 16.4 | -2.0 | -4.9 | 3.43", "27.5 | 14.8 | 329.6 | 17.7 | -2.3 | -5.6 | 3.486"]}, "tests_of_stability_r2SCAN": {"columns": ["strain_percent", "lowest_phonon", "stiffness_of_the_softest_long_wave_GPa"], "rows": ["12.5 | 1.82 THz at q = (0.5, 0.5, 0.5) | 21.5", "15.0 | 0.52 THz at q = (0.5, 0.5, 0.5) | 20.5", "17.5 | 1.49i THz at q = (0.5, 0.5, 0.5) | 16.5", "20.0 | 2.09i THz at q = (0.5, 0.5, 0.5) | –"]}, "path_PBEsol_strain_percent_and_stress_GPa": "0.0 -0.02; 1.0 1.79; 2.5 4.22; 5.0 7.49; 7.5 9.76; 10.0 11.0; 12.5 11.9; 15.0 12.9; 17.5 13.9; 20.0 14.6; 22.5 14.9; 25.0 14.9; 27.5 14.3", "path_RPBE_strain_percent_and_stress_GPa": "0.0 0.0; 1.0 1.6; 2.5 3.72; 5.0 6.57; 7.5 8.4; 10.0 9.31; 12.5 10.3; 15.0 11.2; 17.5 12.1; 20.0 12.7; 22.5 13.0; 25.0 12.9; 27.5 12.3", "at_the_highest_stress_r2SCAN": {"space_group": "C2/m (12)", "stresses_xx_yy_zz_yz_xz_xy_GPa_tension_positive": [0.01, 0.01, 15.7, 0.01, 0.0, 0.0], "bonds_in_the_cell_with_their_lengths_unstrained_and_here_ang": ["4 Al–Al: 2.89 to 3.37", "4 Al–Sc: 2.89 to 3.37", "2 Al–Sc: 2.89 to 2.98", "2 Al–Al: 2.89 to 2.98", "4 Al–Al: 2.89 to 2.89", "4 Al–Sc: 2.89 to 2.89", "2 Al–Sc: 2.89 to 2.83", "2 Al–Al: 2.89 to 2.83"], "structure": {"cell_ang": [[0.0, -2.255, 4.173], [2.831, 2.255, 1.952], [-2.831, 2.255, 1.952]], "atoms_ang": ["Al 0.000 2.255 1.952", "Al -1.416 0.000 3.063", "Al 1.416 0.000 3.063", "Sc 0.000 0.000 0.000"]}}, "run_times": ["r²SCAN relaxation of the crystal, in VASP (4 atoms): 341 s on 16 vCPUs (AMD EPYC).", "r²SCAN relaxations along the path, in VASP, 3 runs (4 atoms): 388 to 1,390 s each on 16 vCPUs (AMD EPYC, Intel Xeon).", "r²SCAN single point at the peak, and a trial of moments, in VASP (4 atoms): 969 s on 16 vCPUs (AMD EPYC).", "r²SCAN phonons and stiffness of the unstrained crystal, in VASP (32 atoms): 1,133 s on 32 vCPUs (AMD EPYC).", "r²SCAN phonons and stiffness of the strained crystal, in VASP, 4 runs (32 atoms): 5,937 to 7,148 s each on 32 vCPUs (AMD EPYC).", "PBEsol relaxation of the crystal, in VASP (4 atoms): 27 s on 16 vCPUs (AMD EPYC).", "PBEsol relaxations along the path, in VASP (4 atoms): 773 s on 16 vCPUs (AMD EPYC).", "RPBE relaxation of the crystal, in VASP (4 atoms): 42 s on 16 vCPUs (Intel Xeon).", "RPBE relaxations along the path, in VASP (4 atoms): 733 s on 16 vCPUs (AMD EPYC)."]}